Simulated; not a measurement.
{"property": "nucleation of a metal on a surface: a small cluster, flat against heaped", "metal": "Sb", "atoms": 4, "substrate": "monolayer 1T-HfS₂", "series": ["Sb clusters on monolayer 1T-HfS₂, by the number of atoms", "Clusters of 4 atoms on monolayer 1T-HfS₂, by the metal", "Clusters of 4 Sb atoms, by the substrate"], "slab": "It's one free-standing layer. Its cell has 48 atoms.", "method": "Plane-wave PAW DFT, with a dipole correction, a 2×2 k-mesh and 0.03 eV of Gaussian smearing, from which the energies are extrapolated to none. r²SCAN+rVV10 (cutoff 450 eV) chose the structures. PBEsol (420 eV) and rev-vdW-DF2 (420 eV) relaxed those again wherever they give a value, with no wider search. Each of these has its own lattice constant. HSE06+D3(BJ) (420 eV) gives single points on r²SCAN+rVV10's structures. In the DFT code each final energy had a search for lower electronic states with collinear spins, which doesn't try every magnetic order. There is no spin–orbit, zero-point or thermal term, and no vibrations were calculated. The free atom is in each method's lowest state, which needn't be the real atom's.", "search": "The learned potentials PET-MAD-S v1.6.0 and PET-OMat-S v1.0.0 (with D3) and a third one relaxed 490 random, grown and altered starts, and any that split or came within 4.3 Å of its periodic image was dropped. r²SCAN+rVV10 at 450 eV on a 1×1 k-mesh shifted off Γ began to relax 15 of their low structures, and went on with 7, of which 4 had the full settings. A potential also chose some of the relaxations' steps, but every structure here ends on DFT's own forces (at most 0.06 eV/Å, or 0.08 in the other relaxed methods). In PBEsol the lone adatom is a lower one, at another site or spin than the one that is printed, from a separate search for its diffusion in the same cell. The clusters had no such search, so that is left out of the agreement on the binding's sign.", "definitions": "A cluster is heaped if an atom sits on top of others, or stands over 1.2 Å above one and clearly further from the slab, so an upright one counts. Any other is called flat, and can be tilted, puckered or even three-dimensional. Either may be a saddle. One under which a bond of the slab has parted counts apart, as reacted. Reactions, alloying and defects weren't searched for. But for their difference, the energies are of the lower of flat and heaped, and a positive binding is a gain.", "known_errors": "This method missed our own marks against measurements. In r²SCAN+rVV10, dimers' binding on metals had a median error of 47% (0.09 eV; always guessing the measured median gives 34%), too strong in 6 of 14, with the right sign in 10 of 11 changes over 0.1 eV. Lone atoms' binding, nearly all on metals, had a median error of 26% (0.53 eV; always guessing the measured median gives 15%), too strong in 21 of 26, with the right sign in 48 of 62 changes over 0.1 eV. Whether the flat cluster of six is the lower gave the observed wetting in 50 of 59 pairs, and wrongly said 'wets' in 9 and 'does not wet' in 0, while guessing that metals alone are wetted gets 50. No nitride, silica or passivated face was among these. A search of twice the effort from another seed, on 25 random pairs of this sort, ended over 0.1 eV lower for 8 of 129 structures and as much higher for 1 (by at most 1.2 eV, or 11% of that one's binding against free atoms). It found 6 forms that the first hadn't, and missed 3. With a denser mesh (and a metal one layer thicker) or a wider sheet, the binding per atom of 12 clusters of four against free atoms moved by at most 0.09 eV (2%). Heaped less flat moved by at most 0.11 eV (10% of its mean size), but for one case whose new search missed the lowest heap, by 2.0 eV.", "note": "Its flat form's atoms differ in height by 0.8 Å, so that form isn't a level layer.", "energies_eV": {"heaped less flat, for the whole cluster (positive if flat is lower)": {"r²SCAN+rVV10": -1.63, "rev-vdW-DF2": -1.54, "HSE06+D3(BJ)": -1.57}, "binding per atom, against lone adatoms": {"r²SCAN+rVV10": 1.91, "PBEsol": 1.67, "rev-vdW-DF2": 1.77, "HSE06+D3(BJ)": 1.79}, "binding of the last atom, against a lone adatom": {"r²SCAN+rVV10": 2.94, "PBEsol": 2.4, "rev-vdW-DF2": 2.5}, "binding per atom, against free atoms": {"r²SCAN+rVV10": 2.39, "PBEsol": 2.69, "rev-vdW-DF2": 2.56, "HSE06+D3(BJ)": 2.53}, "binding against two clusters, of 2 and 2 atoms": {"r²SCAN+rVV10": 3.26, "PBEsol": 3.18, "rev-vdW-DF2": 2.82, "HSE06+D3(BJ)": 3.22}}, "agreement_on_the_sign": {"heaped less flat, for the whole cluster (positive if flat is lower)": "all 3 methods agree", "binding per atom, against lone adatoms": "all 3 methods agree"}, "changes_of_form": ["In PBEsol the flat cluster became heaped."], "structures_in_r²SCAN+rVV10": {"surface_cell_ang": [[14.53, 0.0], [7.27, 12.59]], "flat": {"shape": "planar", "raised_atoms": 0, "distances_between_neighbours_ang": [2.77, 2.77, 2.77, 2.78], "each_atom's_nearest_in_the_slab_ang": ["S 3.28", "S 4.08", "S 3.69", "S 4.28"], "heights_over_the_clean_slab's_highest_atom_but_H_ang": [3.0, 3.69, 3.19, 3.84], "largest_move_of_a_slab_atom_but_H_ang": 0.05, "bader_charge_e": 0.22, "atoms'_Hirshfeld_moments_muB": [-0.5, 0.6, -0.6, 0.6], "moment_of_the_cell_muB": 0.0, "highest_filled_and_lowest_empty_level_on_the_mesh_from_the_vacuum_eV": [-5.15, -4.88], "binding_within_the_cluster_lifted_off_and_frozen_eV": 7.31, "binding_of_that_frozen_cluster_to_the_slab_eV": 0.62, "distance_to_its_periodic_image_ang": 10.7, "atoms_from_its_middle_ang": ["Sb -0.02 -1.88 -0.43", "Sb 1.92 -0.02 0.26", "Sb 0.00 1.90 -0.24", "Sb -1.90 -0.01 0.41"], "nearest_slab_atoms_ang": ["S -0.07 -0.67 -3.48", "S 1.74 2.49 -3.44", "S -1.88 2.49 -3.43"]}, "heaped": {"shape": "three-dimensional", "raised_atoms": 1, "distances_between_neighbours_ang": [2.82, 2.82, 2.82, 2.83, 2.83, 2.83], "each_atom's_nearest_in_the_slab_ang": ["S 3.79", "S 3.80", "S 3.80", "S 5.74"], "heights_over_the_clean_slab's_highest_atom_but_H_ang": [3.37, 3.37, 3.37, 5.68], "largest_move_of_a_slab_atom_but_H_ang": 0.06, "bader_charge_e": 0.11, "atoms'_Hirshfeld_moments_muB": [0.0, 0.0, 0.0, 0.0], "moment_of_the_cell_muB": 0.0, "highest_filled_and_lowest_empty_level_on_the_mesh_from_the_vacuum_eV": [-5.75, -4.96], "binding_within_the_cluster_lifted_off_and_frozen_eV": 9.06, "binding_of_that_frozen_cluster_to_the_slab_eV": 0.51, "distance_to_its_periodic_image_ang": 11.7, "atoms_from_its_middle_ang": ["Sb -1.42 -0.81 -0.58", "Sb 0.01 1.63 -0.58", "Sb 1.41 -0.82 -0.58", "Sb 0.00 0.00 1.73"], "nearest_slab_atoms_ang": ["S -0.01 0.00 -4.01", "S 1.81 -3.13 -3.95", "S 1.80 3.14 -3.95", "S -3.62 0.00 -3.95", "S 3.61 -0.01 -3.95", "S -1.82 -3.13 -3.95", "S -1.81 3.13 -3.95"]}}, "states_in_HSE06+D3(BJ)": {"flat": {"moment_of_the_cell_muB": 0.0, "highest_filled_and_lowest_empty_level_on_the_mesh_from_the_vacuum_eV": [-5.27, -4.78]}, "heaped": {"moment_of_the_cell_muB": 0.0, "highest_filled_and_lowest_empty_level_on_the_mesh_from_the_vacuum_eV": [-5.94, -4.82]}, "clean slab": {"band_edges_from_the_vacuum_on_a_3x3_mesh_through_Gamma_eV": [-7.02, -4.89]}, "D3's_part_of_heaped_less_flat_which_can_jump_with_coordination_eV": 0.25}, "lone_adatom": {"binding_against_the_free_atom_eV": {"r²SCAN+rVV10": 0.48, "PBEsol": 1.01, "rev-vdW-DF2": 0.78, "HSE06+D3(BJ)": 0.74}, "in_r²SCAN+rVV10": {"each_atom's_nearest_in_the_slab_ang": ["S 2.43"], "heights_over_the_clean_slab's_highest_atom_but_H_ang": [1.93], "largest_move_of_a_slab_atom_but_H_ang": 0.46, "bader_charge_e": 0.35, "atoms'_Hirshfeld_moments_muB": [0.8], "moment_of_the_cell_muB": 1.0, "highest_filled_and_lowest_empty_level_on_the_mesh_from_the_vacuum_eV": [-5.53, -4.81]}}, "free_atom's_unpaired_electrons": {"r²SCAN+rVV10": 3.0, "PBEsol": 3.0, "rev-vdW-DF2": 3.0, "HSE06+D3(BJ)": 3.0}, "clean_slab_in_r²SCAN+rVV10": {"band_edges_from_the_vacuum_on_a_3x3_mesh_through_Gamma_eV": [-6.71, -5.08]}, "other_runs": "Those of the lone adatom, the clean slab and the other references are in this pair's record of two atoms, and each smaller cluster's in its own.", "run_times": ["relaxations with a learned potential, and not DFT, 5 runs (52 atoms): 1 to 12 s each on one shared H100.", "search for a cluster's structures on the learned potential PET-MAD-S v1.6.0 (52 atoms): 219 s on 8 vCPUs (Intel Xeon).", "search for a cluster's structures on the learned potential PET-OMat-S v1.0.0 (52 atoms): 208 s on 8 vCPUs (AMD EPYC).", "r²SCAN+rVV10 points of a first look at a cluster, in the DFT code, 7 runs (52 atoms): 11 to 19 s each on one H100.", "r²SCAN+rVV10 points of a first look at a cluster (first steps chosen on PET-OMat-S v1.0.0, corrected to them), in the DFT code, 3 runs (52 atoms): 17 to 20 s each on one H100.", "r²SCAN+rVV10 points of a first look at a cluster (first steps chosen on PET-MAD-S v1.6.0, corrected to them), in the DFT code, 5 runs (52 atoms): 18 to 37 s each on one H100.", "r²SCAN+rVV10 points that relax a cluster, in the DFT code (52 atoms): 10 s on one H100.", "r²SCAN+rVV10 points that relax a cluster (first steps chosen on PET-MAD-S v1.6.0, corrected to them), in the DFT code, 2 runs (52 atoms): 16 s each on one H100.", "r²SCAN+rVV10 points that relax a cluster, with the search for lower states, in the DFT code, 4 runs (52 atoms): 22 to 52 s each on one H100.", "PBEsol points that relax a cluster, with the search for lower states, in the DFT code, 2 runs (52 atoms): 16 to 30 s each on one H100.", "rev-vdW-DF2 points that relax a cluster, with the search for lower states, in the DFT code, 2 runs (52 atoms): 19 to 31 s each on one H100.", "HSE06+D3(BJ) single point of a cluster on its slab, with the search for lower states, in the DFT code, 2 runs (52 atoms): 39 to 66 s each on one H100.", "r²SCAN+rVV10 single points of a cluster lifted off its slab, with the search for lower states, in the DFT code, 2 runs (4 atoms): 10 to 18 s each on one H100."]}